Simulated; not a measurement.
{"formula": "Ba2Mg3Sn4", "space_group": "C2/m", "property": "orbital make-up of the electronic states", "method": {"name": "r²SCAN, with Löwdin's projections of the states", "program": "our DFT code", "known_error": "In our tests on 61 crystals, our DFT code and VASP agreed within 0.05 eV on a centre and 1 point on a share nine times in ten, but another choice of orbitals often changes a share by 10 to 60% of itself, and typically moves a centre by 0.1 eV, or by 0.3 for an early metal's d and 0.7 for a metal's p."}, "notes": ["Our DFT code projects the states on free atoms' orbitals, made orthogonal by Löwdin's method, and our own script averages over energy, so counts and shares are approximate.", "A shell's centre is the mean energy of the middle 80% of its filled states, over all its element's atoms, and its marks are the means around their 10% and 90% points. Its count includes its share of the bonds, so a formally empty shell has one too.", "Energies are from the Fermi level, and states are counted down to −17 eV. A shell may have gaps between its marks, so its centre is a mean and needn't be a level. Weight in a distant band can pull a mark far out, and the centre too.", "Densities of states are of both spins, and are converged to about 5%, except beside narrow peaks and in dips. Those at the Fermi level are averaged over about 0.1 eV, so beside a steep edge they take in its tail.", "The rest of the states lies in shells that aren't named, such as most elements' outer s, or in no orbital, as between the atoms. Most metals' empty p shells aren't projected on, so their neighbours' counts and shares take in part of that weight.", "The empty d shell of Ba is projected on for the shares, and not for the counts.", "The d shell of Ba is wide enough to take in part of the neighbours' states, so its weight at the Fermi level can be too high.", "These states are calculated without spin–orbit coupling, which would split Ba 5p and Sn 5p."], "structure": {"cell": {"a": 13.336, "b": 4.894, "c": 16.937, "beta": 94.18}, "sites": [["Ba", "4i", 0.056, 0, 0.3691], ["Ba", "4i", 0.1517, 0, 0.0968], ["Mg", "4i", 0.1106, 0, 0.8457], ["Mg", "4i", 0.2206, 0, 0.5701], ["Mg", "4i", 0.3297, 0, 0.3024], ["Sn", "4i", 0.2769, 0, 0.744], ["Sn", "4i", 0.3918, 0, 0.4724], ["Sn", "4i", 0.4176, 0, 0.0513], ["Sn", "4i", 0.492, 0, 0.7855]], "relaxed_in": "r²SCAN", "starting_structure": "a guess, made by putting other elements into another crystal's structure, and relaxing or resizing it with learned potentials"}, "values": {"filled_shells": {"Ba 5p": {"electrons_per_atom": 6.0, "centre_eV": -14.31, "lower_mark_eV": -14.4, "upper_mark_eV": -14.2}, "Sn 5s": {"electrons_per_atom": 1.6, "centre_eV": -7.66, "lower_mark_eV": -9.3, "upper_mark_eV": -4.1}, "Sn 5p": {"electrons_per_atom": 3.8, "centre_eV": -2.43, "lower_mark_eV": -5.4, "upper_mark_eV": -1.0}}, "states_at_the_fermi_level_per_eV_per_atom": 0.3, "mean_states_per_eV_per_atom_in_ranges_from_the_fermi_level": {"−1.5 to 0 eV": 0.31, "−0.3 to 0 eV": 0.21, "0 to 0.3 eV": 0.38, "0 to 1.5 eV": 0.42}, "shares_at_the_fermi_level_percent": {"Sn 5p": 39, "Ba 5d": 37, "Sn 5s": 7, "the rest": 16}, "states_at_the_fermi_level_per_eV_per_atom_of_its_element": {"Ba 5d": 0.51, "Sn 5s": 0.049, "Sn 5p": 0.27}}, "ground_state": {"method": "r²SCAN", "program": "our DFT code", "energy_above_hull_meV_per_atom": 15, "magnetic_order": "none"}, "notes_on_the_results": {"notes": ["Within 1.5 eV of the Fermi level the density of states, per eV and atom and averaged over about 0.1 eV, is highest (0.66) at the lower end of that range. Within 1.5 eV of the Fermi level it is lowest (0.15) at −0.35 eV."]}, "run_times": {"this_property": ["Our DFT code, r²SCAN single point with density of states, 2 runs (18 atoms, 192 k-points, 784-point k-mesh for the density of states): 2.6 to 2.8 min each on 16 vCPUs (Intel Xeon).", "Of these, the runs added for the analysis of the shells (methods run: r²SCAN) used 45 vCPU-minutes.", "Of these, the runs added for the analysis of the Fermi level (methods run: r²SCAN) used 42 vCPU-minutes.", "A calculation may also rest on runs that weren't added for it."]}}